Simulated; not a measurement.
{"formula": "Zr4NiAg", "space_group": "P4/mcc", "property": "Bader charges", "method": {"name": "r²SCAN, with Bader's analysis of the density", "program": "our DFT code", "known_error": "In our tests on over 100 crystals, our DFT code's and VASP's mean charges of an element differed by 0.01 e in the median, and by about 0.3 e at most, in perchlorates, where our DFT code's match a calculation with all the electrons."}, "notes": ["A Bader charge is not an oxidation state: in a salt it's usually smaller, and in an alloy it also counts how the atoms share the space.", "Our own script averages the atoms' charges, and gives any maximum of the density on a bond between two like atoms of a non-metal or metalloid to those atoms.", "Electrons between the atoms, as in an electride, count as an atom's unless the density has a maximum there."], "values": {"mean_charges_e": {"Zr": 0.72, "Ni": -1.65, "Ag": -1.25}, "mean_basin_volumes_Å3": {"Zr": 19.4, "Ni": 18.9, "Ag": 22.4}}, "structure": {"cell": {"a": 6.681, "c": 5.338}, "sites": [["Zr", "8m", 0.1453, 0.3277, 0], ["Ni", "2a", 0, 0, 0.25], ["Ag", "2c", 0.5, 0.5, 0.25]], "relaxed_in": "r²SCAN", "starting_structure": "a guess, made by putting other elements into a known structure and scaling its cell"}, "ground_state": {"method": "r²SCAN", "program": "our DFT code", "energy_above_hull_meV_per_atom": 60, "magnetic_order": "none"}, "run_times": {"this_property": ["Our DFT code, r²SCAN single point with Bader charges (12 atoms, 360 k-points): 33 s on 4 vCPUs (AMD EPYC)."]}}